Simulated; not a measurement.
{"formula": "HfZr5Ru6", "space_group": "Immm", "property": "Bader charges", "method": {"name": "r²SCAN, with Bader's analysis of the density", "program": "our DFT code", "known_error": "In our tests on over 100 crystals, our DFT code's and VASP's mean charges of an element differed by 0.01 e in the median, and by about 0.3 e at most, in perchlorates, where our DFT code's match a calculation with all the electrons."}, "notes": ["A Bader charge is not an oxidation state: in a salt it's usually smaller, and in an alloy it also counts how the atoms share the space.", "Our own script averages the atoms' charges, and gives any maximum of the density on a bond between two like atoms of a non-metal or metalloid to those atoms.", "Electrons between the atoms, as in an electride, count as an atom's unless the density has a maximum there.", "The values leave out spin–orbit coupling."], "structure": {"cell": {"a": 4.602, "b": 6.513, "c": 13.81}, "sites": [["Hf", "2a", 0, 0, 0], ["Zr", "2d", 0.5, 0, 0.5], ["Zr", "4i", 0, 0, 0.3331], ["Zr", "4j", 0.5, 0, 0.1658], ["Ru", "4h", 0, 0.2511, 0.5], ["Ru", "8l", 0, 0.2494, 0.1662]], "relaxed_in": "r²SCAN", "starting_structure": "a guess, made by putting other elements into another crystal's structure, and relaxing or resizing it with learned potentials"}, "values": {"mean_charges_e": {"Hf": 1.55, "Zr": 1.56, "Ru": -1.56}, "mean_basin_volumes_Å3": {"Hf": 13.2, "Zr": 13.0, "Ru": 21.5}}, "ground_state": {"method": "r²SCAN", "program": "our DFT code", "energy_above_hull_meV_per_atom": 1, "magnetic_order": "none"}, "run_times": {"this_property": ["Our DFT code, r²SCAN single point with Bader charges (12 atoms, 480 k-points): 20 s on 16 vCPUs (Intel Xeon)."]}}